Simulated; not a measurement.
{"material": "amorphous Ge₃₃Sb₁₃S₄₂.₁Se₁₁.₉", "family": "chalcogenide glasses", "design": {"Ge": 33, "As": 0, "Sb": 13, "Si": 0, "Ga": 0, "chalcogens": {"S": 78, "Se": 22}}, "nominal_atomic_percent": {"Ge": 33, "Sb": 13, "S": 42.12, "Se": 11.88}, "method": "One small cell of this glass, which a learned potential quenched from the melt. r²SCAN-D3 in the DFT code relaxed the atoms without spin, in a cell whose volume the potential had set, and HSE06 was run on the result. A gap lies between a cell's highest filled and lowest empty levels at Γ. The gap without tail states leaves about four orbitals per hundred atoms out of each band. The formation energy is from the elements' crystals, with no correction. The quench is many orders of magnitude faster than any real melt's, and the glass has no hydrogen or pores, so a deposited film may be denser or lighter. This composition may crystallise or unmix when it is really melted. In tests r²SCAN-D3 lowered the potential's resting cells by 20 to 75 meV/atom, so the potential's structures are approximate.", "check_against_measurements": "None of these values has been checked against measurements.", "atoms_in_the_cell": {"Ge": 26, "S": 33, "Sb": 10, "Se": 10}, "shows_crystalline_order": false, "formation_energy_ev_per_atom": -0.186, "r2scan_gap_ev": 0.871, "r2scan_gap_without_tail_states_ev": 1.631, "hse06_gap_ev": 1.239, "hse06_gap_without_tail_states_ev": 2.06, "relaxation": {"converged": true, "steps": 18, "energy_change_ev": -1.663, "largest_force_left_ev_per_angstrom": 0.048}, "structure_from_the_learned_potential": {"cubic_cell_side_angstrom": 12.854, "positions_angstrom": {"Ge": [[5.312, 7.095, 7.508], [1.57, 3.349, 0.414], [0.32, 0.755, 5.175], [1.437, 1.089, 12.312], [7.221, 2.288, 9.532], [5.437, 1.299, 3.532], [9.429, 11.124, 0.922], [12.563, 8.13, 9.885], [8.586, 8.113, 12.239], [10.199, 8.923, 9.312], [0.53, 11.928, 7.102], [1.999, 9.66, 7.485], [4.092, 0.265, 10.228], [5.551, 5.357, 9.519], [12.017, 11.804, 10.478], [11.598, 10.514, 4.128], [8.295, 5.557, 5.879], [3.091, 3.391, 2.33], [10.107, 7.912, 3.576], [9.093, 2.344, 4.282], [10.045, 6.497, 1.472], [4.262, 10.727, 4.447], [4.766, 5.596, 12.051], [5.31, 10.799, 7.952], [0.676, 6.321, 11.702], [9.398, 9.399, 6.927]], "S": [[4.092, 8.985, 8.629], [12.329, 8.516, 3.553], [11.484, 10.659, 6.37], [7.121, 12.721, 3.235], [4.861, 10.046, 2.397], [6.943, 11.187, 9.393], [4.192, 11.334, 11.562], [10.038, 7.384, 5.879], [5.851, 3.112, 4.81], [2.489, 4.658, 11.624], [7.644, 4.469, 9.537], [10.717, 8.217, 0.072], [0.6, 7.864, 7.813], [7.976, 6.26, 0.506], [12.132, 0.206, 8.675], [3.523, 6.194, 6.371], [4.307, 3.7, 8.637], [10.102, 1.783, 2.246], [9.552, 4.642, 4.103], [2.092, 1.255, 10.207], [0.622, 6.368, 1.162], [6.786, 6.689, 4.488], [3.996, 5.424, 2.657], [0.367, 4.415, 4.168], [3.898, 12.534, 8.054], [11.774, 4.837, 11.486], [4.799, 2.106, 1.536], [10.018, 10.817, 10.557], [9.13, 1.228, 9.94], [3.77, 0.099, 4.512], [6.805, 1.477, 7.503], [1.043, 3.316, 7.524], [8.492, 7.64, 10.084]], "Sb": [[11.941, 4.291, 6.249], [0.955, 10.218, 0.672], [6.379, 4.779, 3.019], [2.398, 5.259, 8.349], [8.489, 12.617, 8.08], [2.092, 2.798, 4.841], [11.929, 4.434, 1.035], [8.196, 0.747, 1.187], [3.055, 12.185, 0.702], [3.084, 8.391, 1.686]], "Se": [[7.414, 9.98, 0.152], [0.941, 10.153, 10.709], [5.694, 1.727, 11.239], [2.382, 9.444, 5.073], [12.005, 0.384, 12.38], [9.281, 10.341, 3.441], [12.851, 12.271, 3.202], [11.051, 1.804, 5.933], [6.21, 10.413, 5.802], [4.092, 7.903, 12.17]]}}, "structure_relaxed_by_dft": {"cubic_cell_side_angstrom": 12.854, "positions_angstrom": {"Ge": [[5.193, 6.513, 7.197], [1.497, 3.254, 0.37], [0.341, 0.907, 5.265], [1.581, 0.986, 12.264], [7.21, 2.232, 9.511], [5.461, 1.257, 3.611], [9.645, 11.224, 0.874], [12.62, 8.095, 9.986], [8.555, 8.289, 12.259], [10.301, 8.939, 9.28], [0.65, 12.051, 7.196], [2.328, 9.653, 7.786], [4.088, 0.056, 10.15], [5.296, 5.096, 9.548], [12.115, 11.879, 10.45], [11.731, 10.653, 4.075], [8.568, 5.715, 6.131], [3.044, 3.292, 2.299], [10.19, 8.08, 3.391], [8.979, 2.548, 4.139], [9.935, 6.444, 1.365], [4.342, 10.64, 4.431], [4.356, 5.434, 12.153], [5.634, 10.648, 7.831], [0.291, 6.156, 11.678], [9.619, 9.643, 6.819]], "S": [[4.624, 8.668, 8.316], [12.432, 8.685, 3.359], [11.832, 10.505, 6.302], [7.207, 12.811, 3.265], [4.838, 9.846, 2.414], [7.138, 11.003, 9.371], [4.168, 11.174, 11.525], [10.09, 7.58, 5.732], [5.63, 3.044, 4.997], [2.138, 4.613, 11.451], [7.456, 4.415, 9.682], [10.673, 8.263, 0.088], [0.745, 7.74, 8.014], [7.78, 6.54, 0.583], [12.078, 0.278, 8.629], [3.26, 6.022, 6.163], [4.187, 3.458, 8.478], [9.822, 2.268, 1.994], [9.418, 4.883, 4.124], [2.109, 1.07, 10.103], [0.496, 6.498, 1.024], [6.468, 6.608, 5.165], [3.827, 5.412, 2.619], [0.464, 4.615, 4.243], [4.115, 12.308, 7.977], [11.46, 4.679, 11.667], [4.971, 2.229, 1.651], [10.154, 10.834, 10.556], [9.107, 1.288, 10.202], [3.763, 0.03, 4.406], [7.117, 1.411, 7.458], [0.73, 3.444, 7.689], [8.597, 7.708, 10.073]], "Sb": [[11.849, 4.423, 6.186], [0.86, 10.227, 0.628], [6.121, 4.795, 3.332], [2.369, 5.173, 8.323], [8.773, 12.618, 8.303], [2.177, 2.942, 4.894], [11.98, 4.328, 1.236], [8.093, 0.72, 1.083], [3.111, 12.068, 0.713], [2.877, 8.316, 1.686]], "Se": [[7.525, 10.273, 0.105], [1.024, 10.135, 10.767], [5.612, 1.579, 11.126], [2.45, 9.553, 5.238], [12.084, 0.448, 12.319], [9.4, 10.463, 3.485], [12.806, 12.555, 3.205], [11.021, 1.952, 5.785], [6.438, 10.51, 5.624], [3.863, 7.835, 12.18]]}}, "run_times": ["a learned potential's quench at 0.5 K/ps in LAMMPS, 4 melts to a run, 4 runs (399 to 401 atoms): 6,506 to 8,489 s each on 4 vCPUs (AMD EPYC).", "a learned potential's quench of 6 small cells in LAMMPS (78 atoms): 281 s on 4 vCPUs (AMD EPYC).", "r²SCAN-D3 relaxation, 6 runs (78 to 79 atoms): 89 to 433 s each on 16 vCPUs (AMD EPYC).", "r²SCAN-D3 single point, 6 runs (78 to 79 atoms): 8 to 15 s each on 16 vCPUs (AMD EPYC).", "HSE06 single point, 6 runs (78 to 79 atoms): 20 to 29 s each on 16 vCPUs (AMD EPYC)."]}